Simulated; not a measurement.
{"film": "amorphous Ga–Zn oxide (Ga:Zn = 1:5)", "defect": "one added O", "series": "Added O atoms in amorphous Ga–Zn oxide (Ga:Zn = 1:5), from site to site", "method": "Plane-wave PAW DFT in our DFT code, at the one k-point (¼, ¼, ¼) and at the film's own fixed lattice. r²SCAN found the structures, with the middle of a smooth cutoff at 330 eV in the searches and then at 540 eV. HSE06, DD-PBE0 and HISS are single points at those structures, at 510 eV. DD-PBE0 has 1/ε∞ = 0.288 of exact exchange, by the film's calculated ε∞, and HISS is a double range-separated hybrid. An even number of electrons was relaxed without spin, and then tested for a lower magnetic state in r²SCAN, but in the hybrids only at a peroxide's saddles with a narrow gap. \"HSE06, relaxed\" is no single point, but has each structure converged again in HSE06. At each charge DFT relaxed starting structures about the site. Where a first round of those gave a form of the wanted sort, with an even number of electrons, a learned potential proposed more. The lowest form of that sort was taken, which needn't be the lowest in the cell. Where hops were searched, it then settled, step by step, into any lower minimum that it reaches with its charge kept, either over less than 0.2 eV or, if that minimum is no hop away, by a way no higher than its lowest hop. The film wasn't annealed about it. At −2 the added O is an oxide ion like the rest, and is taken to be the one that is left over when all O are matched to the perfect film's sites by the least movement. At 0 two O are bonded, as a peroxide. The first starts lay within about 3.5 Å of the chosen O, and were followed wherever they relaxed to. The charge −1, which has one hole within 4.2 Å of the added O, was searched from their forms. A single hole counts as trapped if two atoms have at least 0.45 of its spin in r²SCAN, by Hirshfeld's moments. r²SCAN tends to spread a hole, and to distort the film too little about it. It may find none where a hybrid would, and the hybrids' single points may bind one too weakly. That, or a missed form, would make the correlation energy U too low. So a hole was also relaxed in HSE06 directly, with the metals pushed back from one O near the defect, and the spin set there. It began from r²SCAN's lowest minimum, or from the form with no hole, and r²SCAN's starts may include its result. In \"HSE06, relaxed\", levels and comparisons between sites take the lower of the two forms, unless that hole went over 4.2 Å away. Where it's over 0.1 eV the lower, those comparisons leave out the other methods' values that involve this charge, as a film's means always do. They leave out those values in every method where HSE06's hole didn't stay at the defect, and r²SCAN's lies over 0.2 eV above one that spread or went elsewhere. A hop moves the defect by over 1.5 Å, or changes which anions are bonded to each other. It keeps its charge all the way, and in r²SCAN has a barrier back of at least 0.15 eV. Ways on which the charge leaves for a band weren't aimed at, and don't count. An oxide ion often moves by pushing on the next, so any O within 3 Å of it may make that move. But where the spare's own place moves no more than 1.5 Å, it's called a rearrangement, and isn't ranked among the ion's hops. A peroxide's paths were searched without spin, so a lower one on which its two holes part would be missed. A hop's barrier is r²SCAN's highest saddle over the start, with no zero-point energy or correction for images. Where it has several, those within 0.1 eV of that one were tested too, and some lower ones, as where its prefactor is large. So was every saddle at which a peroxide's bond is over 1.6 Å long, or shared with a third O, as the hybrids raise those. Its rate adds the waiting time over any of them that lengthens the wait by a quarter or more in some method. An untested one may still be the slowest. A rate is along that one way, and counts no time in any minimum but the start. A hop's end may fall further. A single hop may be undone, so these aren't the activation energies of diffusion. Climbing-image nudged elastic bands (NEBs) ran towards the likeliest neighbouring minima. A saddle was sought at each hump, and any that converged was relaxed down both sides, until saddles, or NEBs with no hump, joined the two ends, or a few rounds had run. The lowest hops found are given, with each sort of end in turn. Rates are from harmonic transition-state theory with quantum modes and no thermal expansion, times Skodje and Truhlar's tunnelling factor for a parabolic barrier. A prefactor is one saddle's rate divided by exp(−barrier/kT), so it includes the zero-point energy, which the barrier leaves out. Every method's rate has r²SCAN's prefactor, in which any other mode within 15 cm⁻¹ of zero counts as 15. The modes are the whole cell's, at the lower cutoff. Structures and charges are r²SCAN's. A way that was still unjoined after a few rounds of NEBs was dropped, unless those put it under every joined hop, in which case more were run. In, Ga and Zn count as bonded to O, F or N within 2.65, 2.35 and 2.5 Å, and to Cl within 0.35 more. Two anions are bonded within 2.1 Å, or 2.3 with Cl. A metal's count of O leaves out an added O₂. Its bond to O is broken or made if it passes that length by 0.15 Å on both sides.", "film's_making": "The film is modelled by 7 cubic, periodic and stoichiometric cells of 150 atoms, with no surface and no hydrogen of their own. A learned potential cooled each from a melt, at 30 K/ps from 1,900 to 700 K, at no pressure. Most compositions were cooled more slowly, but those like this one then tend to crystallise. 1 more of this film's cells was dropped for beginning to crystallise. r²SCAN relaxed the cells to zero pressure, though a cube keeps a shear stress of about 1 GPa, and aged them: it put a vacancy (neutral, and +2) or a proton at each O, or a hydride beside each metal atom, relaxed, undid that and relaxed again, and kept any form that was over 0.04 eV lower with no O–O or metal–metal bond. A wider search can still find lower ones. A sputtered or ALD film isn't made so, and its structure may differ.", "known_errors": "At 14 sites of seven such defects in two compositions, r²SCAN's search was repeated with about twice the starts and paths. Two, of F and Cl in an O's place, found lower starts and hadn't ended. Of the others' 14 lowest barriers, eight stayed within 0.05 eV, and six fell, by 3 to 23%, so a lower hop is often missed. Converged again in cells four times as large, in r²SCAN at the lower cutoff, 13 barriers moved by 0.06 eV (root mean square; 4% of their mean), and one of them by about 20%. Another, which moves 26 atoms, didn't converge there. At the same structures, 94 r²SCAN barriers, none of them O₂'s, differed in VASP by 0.05 eV (root mean square; 4% of their mean), and the oxide ion's by 9%. Against the RPA at the same structures, 131 barriers of F, Cl, N₂ and the oxide ion differed by 8% in r²SCAN, 4% in HSE06, 5% in DD-PBE0 and 14% in HISS (root mean squares, over their mean of 1.3 eV). But 31 of a peroxide were on average 5% under the RPA's in r²SCAN, and 28% over it in HSE06, 33% in DD-PBE0 and 55% in HISS. These defects' prefactors weren't tested, and nor was the harmonic approximation.", "lab_check": "We know of no measured barrier or rate that is surely this defect's, so these values are unchecked.", "cell": {"atoms": "Ga12 Zn60 O78", "side_Å": 12.43, "film's_density_g/cm³": 5.27}, "site": "cell 2, site 142, an O that was chosen at random, apart from its cell's others", "charges": [{"charge": "−2", "start": {"it_is": "an oxide ion", "its_anions": [{"atom": "O", "its_metals_(and_how_many_O_each_has)": "Zn at 1.93 Å (4 O), Zn at 1.95 Å (5 O), Zn at 1.96 Å (4 O), Zn at 2.01 Å (5 O)", "Bader_charge_e": -1.28}]}, "other_charges'_lowest_forms,_with_electrons_at_the_conduction_edge": {"0": {"away_Å": 2.4, "over_this_start,_with_that_move_but_no_barrier_eV": {"r²SCAN": 2.06, "HSE06": 2.49, "DD-PBE0": 3.4, "HISS": 3.31, "HSE06, relaxed": 2.51}}, "−1": {"away_Å": 0.1, "over_this_start,_with_that_move_but_no_barrier_eV": {"HSE06, relaxed": 1.8}}}, "search": "47 relaxations at neighbouring places, 73 NEBs and 79 saddles, some of which may be the same, with some steps of its lowest way taken from another search in this cell, whose relaxations and NEBs aren't in these counts", "hops": [{"hop": "the spare oxide ion moves on", "the_spare's_place_moves,_whichever_O_takes_it,_by_Å": 7.56, "saddles_on_the_way": 4, "film's_change": {"furthest_move": "O by 2.44 Å", "move_over_0.5_Å": "4 O and 5 Zn", "bonds_broken": "7 Zn–O", "bonds_made": "8 Zn–O"}, "saddle": {"its_unstable_mode_moves_most": "Zn", "moving_O's_metals": "Zn at 1.93 Å (4 O), Zn at 1.95 Å (4 O), Zn at 2.07 Å (4 O)", "atoms_within_3.5_Å_of_the_moving_O_xyz": "O 0.00 0.00 0.00; Zn -1.56 0.81 -0.80; Zn -1.09 -1.17 1.11; Zn 1.36 1.17 -1.02; O -0.26 2.14 -1.60; Zn 1.61 -1.81 -1.31; O -2.50 -1.20 -0.29; O 1.79 -0.26 -2.35; O 1.41 -0.87 2.67; Zn -1.75 -1.93 -1.85; O -0.04 -2.77 -1.78; O -0.28 -3.00 1.46; Zn -0.07 0.08 3.37", "imaginary_wavenumber_cm⁻¹": 76}, "end": {"it_is": "an oxide ion", "its_anions": [{"atom": "O", "its_metals_(and_how_many_O_each_has)": "Zn at 1.93 Å (4 O), Zn at 1.95 Å (4 O), Zn at 1.96 Å (4 O)", "Bader_charge_e": -1.24}]}, "end_over_the_start_eV": {"r²SCAN": 0.36, "HSE06": 0.4, "DD-PBE0": 0.45, "HISS": 0.62, "HSE06, relaxed": 0.41}, "barrier_eV": {"r²SCAN": 0.72, "HSE06": 0.77, "DD-PBE0": 0.81, "HISS": 0.92, "HSE06, relaxed": 0.77}, "barrier's_range_across_methods": {"eV": 0.2, "percent_of_their_mean": 25}, "zero-point_change_eV": -0.05, "other_saddles_that_slow_it": [{"over_r²SCAN's_highest_eV": {"r²SCAN": -0.08, "HSE06": -0.07, "DD-PBE0": -0.05, "HISS": 0.03}, "imaginary_wavenumber_cm⁻¹": 35, "zero-point_change_eV": -0.11, "prefactor_THz": {"100 °C": 350.0, "250 °C": 230.0, "400 °C": 190.0}}, {"over_r²SCAN's_highest_eV": {"r²SCAN": -0.1, "HSE06": -0.07, "DD-PBE0": -0.04, "HISS": 0.08}, "imaginary_wavenumber_cm⁻¹": 62, "zero-point_change_eV": -0.13, "prefactor_THz": {"100 °C": 850.0, "250 °C": 490.0, "400 °C": 390.0}}], "rates": {"100 °C": {"prefactor_THz": 75.0, "log10_of_the_rate_per_second": {"r²SCAN": 4.1, "HSE06": 3.5, "DD-PBE0": 3.0, "HISS": 1.0, "HSE06, relaxed": 3.4}, "range_in_decades": 3.1}, "250 °C": {"prefactor_THz": 63.0, "log10_of_the_rate_per_second": {"r²SCAN": 6.8, "HSE06": 6.3, "DD-PBE0": 6.0, "HISS": 4.6, "HSE06, relaxed": 6.3}, "range_in_decades": 2.2}, "400 °C": {"prefactor_THz": 58.0, "log10_of_the_rate_per_second": {"r²SCAN": 8.3, "HSE06": 7.9, "DD-PBE0": 7.6, "HISS": 6.6, "HSE06, relaxed": 7.9}, "range_in_decades": 1.8}}, "notes": ["Its rates count the other saddles given too, while the barrier and the prefactor beside them are those of r²SCAN's highest alone. A height over it is from single points at both saddles, as the search left them, with spin tested only at a narrow gap. Relaxed HSE06 takes HSE06's."]}, {"hop": "the spare oxide ion moves on", "the_spare's_place_moves,_whichever_O_takes_it,_by_Å": 4.32, "saddles_on_the_way": 5, "film's_change": {"furthest_move": "O by 1.97 Å", "move_over_0.5_Å": "8 O, 12 Zn and 1 Ga", "bonds_broken": "14 Zn–O", "bonds_made": "1 Ga–O and 14 Zn–O"}, "saddle": {"its_unstable_mode_moves_most": "O", "moving_O's_metals": "Zn at 1.89 Å (4 O), Zn at 2.03 Å (4 O), Zn at 2.07 Å (5 O)", "atoms_within_3.5_Å_of_the_moving_O_xyz": "O 0.00 0.00 0.00; Zn -1.51 0.88 -0.72; Zn 0.18 -1.58 1.27; Zn 1.59 -0.67 -1.15; Ga -1.15 -1.83 -1.35; O 2.07 -1.43 0.68; Zn 2.50 0.29 1.33; O 0.31 -1.39 -2.49; Zn 1.92 2.24 -0.61; O -0.91 -2.89 0.14; O -2.62 -0.81 -1.37; O 1.73 1.23 -2.24; O -1.13 1.16 -2.65; O -1.28 -1.82 2.51; O 1.65 0.31 3.00", "imaginary_wavenumber_cm⁻¹": 117}, "end": {"it_is": "an oxide ion", "its_anions": [{"atom": "O", "its_metals_(and_how_many_O_each_has)": "Zn at 1.90 Å (4 O), Ga at 2.00 Å (5 O), Zn at 2.11 Å (4 O), Zn at 2.16 Å (5 O)", "Bader_charge_e": -1.31}]}, "end_over_the_start_eV": {"r²SCAN": 0.45, "HSE06": 0.48, "DD-PBE0": 0.47, "HISS": 0.51, "HSE06, relaxed": 0.48}, "barrier_eV": {"r²SCAN": 0.88, "HSE06": 0.93, "DD-PBE0": 0.95, "HISS": 1.02, "HSE06, relaxed": 0.93}, "barrier's_range_across_methods": {"eV": 0.14, "percent_of_their_mean": 15}, "zero-point_change_eV": -0.02, "other_saddles_that_slow_it": [{"over_r²SCAN's_highest_eV": {"r²SCAN": -0.09, "HSE06": -0.1, "DD-PBE0": -0.11, "HISS": -0.13}, "imaginary_wavenumber_cm⁻¹": 72, "zero-point_change_eV": -0.02, "prefactor_THz": {"100 °C": 29.0, "250 °C": 29.0, "400 °C": 30.0}}], "rates": {"100 °C": {"prefactor_THz": 49.0, "log10_of_the_rate_per_second": {"r²SCAN": 1.7, "HSE06": 1.1, "DD-PBE0": 0.9, "HISS": -0.1, "HSE06, relaxed": 1.1}, "range_in_decades": 1.9}, "250 °C": {"prefactor_THz": 48.0, "log10_of_the_rate_per_second": {"r²SCAN": 5.1, "HSE06": 4.6, "DD-PBE0": 4.5, "HISS": 3.8, "HSE06, relaxed": 4.6}, "range_in_decades": 1.3}, "400 °C": {"prefactor_THz": 48.0, "log10_of_the_rate_per_second": {"r²SCAN": 7.0, "HSE06": 6.6, "DD-PBE0": 6.5, "HISS": 6.0, "HSE06, relaxed": 6.6}, "range_in_decades": 1.0}}, "notes": ["Its rates count the other saddle given too, while the barrier and the prefactor beside them are those of r²SCAN's highest alone. A height over it is from single points at both saddles, as the search left them, with spin tested only at a narrow gap. Relaxed HSE06 takes HSE06's.", "Much of the cell rearranges on the way, so its barrier and prefactor may depend strongly on the cell's size."]}], "barriers_of_the_other_hops_that_were_found,_in_r²SCAN_at_the_lower_cutoff_eV": [1.1, 1.16, 1.34, 1.34, 1.96], "notes": ["While its hops were searched, it settled 0.20 eV under the first search's lowest form, in r²SCAN, and they start from there."]}, {"charge": "0", "start": {"it_is": "a peroxide ion", "bonds": ["O–O at 1.484 Å"], "its_anions": [{"atom": "O", "its_metals_(and_how_many_O_each_has)": "Zn at 1.92 Å (4 O), Zn at 2.00 Å (4 O)", "Bader_charge_e": -0.71}, {"atom": "O", "its_metals_(and_how_many_O_each_has)": "Zn at 1.99 Å (4 O), Zn at 2.04 Å (4 O), Zn at 2.44 Å (5 O)", "Bader_charge_e": -0.72}]}, "other_charges'_lowest_forms,_with_electrons_at_the_conduction_edge": {"−1": {"away_Å": 2.4, "over_this_start,_with_that_move_but_no_barrier_eV": {"HSE06, relaxed": -0.7}}, "−2": {"away_Å": 2.4, "over_this_start,_with_that_move_but_no_barrier_eV": {"r²SCAN": -2.06, "HSE06": -2.49, "DD-PBE0": -3.4, "HISS": -3.31, "HSE06, relaxed": -2.51}}}, "search": "36 relaxations at neighbouring places, 16 NEBs and 16 saddles, some of which may be the same", "hops": [{"hop": "the O–O bond passes to another pair of O", "saddles_on_the_way": 1, "film's_change": {"furthest_move": "O by 2.52 Å", "move_over_0.5_Å": "2 O", "bonds_broken": "2 Zn–O", "bonds_made": "3 Zn–O"}, "saddle": {"its_unstable_mode_moves_most": "O", "bonds": ["O–O at 2.027 Å", "O–O at 1.929 Å"], "its_anions": [{"atom": "O", "its_metals_(and_how_many_O_each_has)": "Zn at 2.25 Å (5 O), Zn at 2.26 Å (5 O), Zn at 2.49 Å (5 O)", "Bader_charge_e": -0.7}, {"atom": "O", "its_metals_(and_how_many_O_each_has)": "Zn at 1.89 Å (5 O), Zn at 1.96 Å (4 O), Zn at 1.97 Å (4 O)", "Bader_charge_e": -1.07}, {"atom": "O", "its_metals_(and_how_many_O_each_has)": "Zn at 2.00 Å (5 O), Zn at 2.10 Å (4 O), Zn at 2.16 Å (4 O), Zn at 2.19 Å (5 O)", "Bader_charge_e": -1.02}], "moving_O's_metals": "Zn at 2.25 Å (5 O), Zn at 2.26 Å (5 O), Zn at 2.49 Å (5 O)", "atoms_within_3.5_Å_of_the_moving_O_xyz": "O 0.00 0.00 0.00; O 0.31 -1.90 -0.11; O -0.10 2.01 -0.25; Zn -1.42 -1.54 0.82; Zn 1.07 1.61 1.18; Zn 1.94 -0.97 -1.23; Zn -2.03 0.66 -1.38; Zn 0.57 1.64 -2.05; Zn 1.77 -1.51 1.44; O -0.65 0.02 -2.66; Zn -0.73 -1.81 -1.93; O -2.36 -1.36 -0.98; O 1.81 0.19 2.31; O 2.31 0.78 -1.84; O -2.73 -0.71 1.86; O -3.00 1.79 -0.18", "imaginary_wavenumber_cm⁻¹": 264}, "end": {"it_is": "a peroxide ion", "bonds": ["O–O at 1.537 Å"], "its_anions": [{"atom": "O", "its_metals_(and_how_many_O_each_has)": "Zn at 1.94 Å (5 O), Zn at 2.05 Å (4 O), Zn at 2.10 Å (4 O)", "Bader_charge_e": -0.77}, {"atom": "O", "its_metals_(and_how_many_O_each_has)": "Zn at 2.27 Å (5 O), Zn at 2.32 Å (5 O), Zn at 2.37 Å (5 O), Zn at 2.41 Å (5 O)", "Bader_charge_e": -0.71}]}, "end_over_the_start_eV": {"r²SCAN": 0.58, "HSE06": 0.69, "DD-PBE0": 0.71, "HISS": 0.82, "HSE06, relaxed": 0.68}, "barrier_eV": {"r²SCAN": 1.28, "HSE06": 1.7, "DD-PBE0": 1.8, "HISS": 2.09, "HSE06, relaxed": 1.69}, "barrier's_range_across_methods": {"eV": 0.81, "percent_of_their_mean": 47}, "zero-point_change_eV": -0.08, "rates": {"100 °C": {"prefactor_THz": 280.0, "log10_of_the_rate_per_second": {"r²SCAN": -2.8, "HSE06": -8.5, "DD-PBE0": -9.8, "HISS": -13.8, "HSE06, relaxed": -8.4}, "range_in_decades": 11.0}, "250 °C": {"prefactor_THz": 210.0, "log10_of_the_rate_per_second": {"r²SCAN": 2.0, "HSE06": -2.1, "DD-PBE0": -3.0, "HISS": -5.8, "HSE06, relaxed": -2.0}, "range_in_decades": 7.8}, "400 °C": {"prefactor_THz": 180.0, "log10_of_the_rate_per_second": {"r²SCAN": 4.7, "HSE06": 1.5, "DD-PBE0": 0.8, "HISS": -1.4, "HSE06, relaxed": 1.6}, "range_in_decades": 6.1}}}], "barriers_of_the_other_hops_that_were_found,_in_r²SCAN_at_the_lower_cutoff_eV": [1.52, 1.62, 1.66, 1.88, 1.88, 1.95], "notes": ["r²SCAN's search found a way at about 1.16 eV on which its charge or spin doesn't stay in place, and which isn't counted.", "In r²SCAN, HSE06, DD-PBE0, HISS and relaxed HSE06, another charge's lowest form lies under the top of every hop that was found, so it may sooner change its charge in a film that has free electrons. Doing so in place may take more."]}], "note_on_the_runs": "A run of rough relaxations has up to four, with the time of all and the steps of the longest.", "run_times": ["rough r²SCAN relaxations of a search, in our DFT code, 22 runs (151 atoms): 272 to 1,670 s each on 4 vCPUs (AMD EPYC, AMD EPYC 9755, Intel Xeon).", "rough r²SCAN bands, with their saddles and descents, in our DFT code, 89 runs (151 atoms): 152 to 5,114 s each on 4 vCPUs (AMD EPYC, AMD EPYC 9755, Intel Xeon).", "r²SCAN saddle search and single point, in our DFT code, 3 runs (151 atoms): 319 to 548 s each on 8 vCPUs (AMD EPYC 9755).", "single points in HSE06, DD-PBE0, HISS, with the search for lower states, in our DFT code, 6 runs (151 atoms): 34 to 67 s each on one H100.", "HSE06 saddle search and single point, in our DFT code, 3 runs (151 atoms): 22 to 34 s each on one H100.", "r²SCAN relaxation and single point, in our DFT code, 3 runs (151 atoms): 127 to 260 s each on 8 vCPUs (AMD EPYC, AMD EPYC 9755).", "HSE06 relaxation and single point, in our DFT code, 3 runs (151 atoms): 20 to 39 s each on one H100.", "the whole cell's rough r²SCAN force constants, by finite differences, in our DFT code, 9 runs (151 atoms): 123 to 163 s each on one H100.", "single points in r²SCAN, HSE06, DD-PBE0, HISS, with the search for lower states, in our DFT code, 6 runs (151 atoms): 35 to 60 s each on one H100."]}